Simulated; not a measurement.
{"title": "Ordered monolayers of R–COOH (R = 12,12,12-trifluorododecyl) on bare Cu₂O(111)", "method": "Plane-wave PAW DFT in VASP 6.6.1, at 0 K with no vibrations. rev-vdW-DF2 relaxed the structures, and r²SCAN+rVV10, optB88-vdW and BEEF-vdW are single points on those. The three vdW-DFs use VASP's recommended PAW datasets at 500 eV, and r²SCAN+rVV10 harder ones at 600 eV. The single points have real-space projectors, a dipole correction and on a metal a finer mesh of k-points than the relaxations. Smearing is Gaussian, of 0.15 eV on a metal and otherwise 0.03, and energies are extrapolated to none. At each density, rigid molecules with extended chains were packed from random starts, the learned potential PET-MAD-S with D3 relaxed and varied the best of those, and DFT relaxed the lowest few. The free molecule is the lowest of up to four conformers, with its chain extended. A second search on the potential began from the lowest arrangements of the heads and their protons that it had found with ethyl tails.", "known_errors": "This kind of calculation missed our marks against measured monolayers, each of which was compared at its measured density, or else at the one with the lowest energy per molecule. For 33 layers the change of work function was off by 0.5 to 0.6 eV (69 to 87%, by the functional), mostly too negative, which is about as poor as guessing one value. Only 8 of those were measured from a clean face, and there rev-vdW-DF2 was off by 0.4 eV (56%). The tilts of 22 were off by 23° (109%), mostly too large. The thicknesses of 13 were off by 18%, and the densities of 18 by 19%, both mostly too small. The energies are unchecked. A second, harder search of 55 random layers found a packing over 0.1 eV lower for 3 of them, by up to 0.3 eV (16%). It moved their changes of work function, which depend strongly on the packing, by about 0.14 eV (12%) on average, and by up to 1.6 eV. Finer k-points moved 16 layers' energies by at most 0.02 eV (0.3% on average). The layer is a perfect crystal with at most three molecules in its cell, on a flat face. So small a cell can space the heads unevenly, which overstates a layer's crowding. A real layer has disordered chains, domains and pinholes, and may rebuild the face, as thiolates do on Cu, Ag and Au by binding adatoms. The search started from the stated form of the head, with acidic protons free to move, so another form may be lower. No barrier to forming the layer, or to its falling apart, was calculated. The energies leave out the entropy that a gas loses on binding, and any solvent, so they don't by themselves say which density forms. ", "face": {"name": "bare Cu₂O(111)", "made": "The slab was cut from the bulk crystal, with 4 trilayers, of which the lowest 2 are held. Its back is bare and relaxed. It keeps the lattice constants of r²SCAN+rVV10, and was relaxed again in each layer's own cell.", "reference": "In some cells the clean face takes another form, which in rev-vdW-DF2 lowers its energy by 0.13 eV per nm², and changes its work function by -0.13 eV. The energies and changes of work function all count from that form, whose gain per area and vacuum level are from runs in one such cell.", "caveat": "This is the stoichiometric face, whose singly bonded Cu have sunk sideways, 1.6 Å from their sites, and move easily. A face without them may be more stable, and wasn't tried."}, "molecule": {"formula": "C₁₃H₂₃F₃O₂", "smiles": "OC(=O)CCCCCCCCCCCC(F)(F)F", "R": "12,12,12-trifluorododecyl"}, "equation": "R–COOH → RCOO* + H*", "notation": "* marks what is on the face, and a negative energy is downhill from the clean face and the gas. The H* is on one of the face's anions. A tilt is from the face's normal, and the thickness runs from the clean face's highest atom to each molecule's highest, both other than H, and is averaged over the cell's molecules. The change of work function is that of the vacuum level over the face, against that under the slab. It leaves out band bending.", "layers": [{"molecules_per_nm²": 3.23, "area_per_molecule_Å²": 31.0, "molecules_in_the_cell": 1, "k_points": "3×3", "energy_of_the_equation_per_molecule_eV": {"rev-vdW-DF2": -2.43, "r²SCAN+rVV10": -2.54, "optB88-vdW": -2.91, "BEEF-vdW": -2.12}, "energy_per_area_in_rev-vdW-DF2_eV_per_nm²": -7.8, "change_of_work_function_eV": {"rev-vdW-DF2": -0.42, "r²SCAN+rVV10": -0.45, "optB88-vdW": -0.42, "BEEF-vdW": -0.33}, "tilt_of_each_tail_degrees": [53], "thickness_Å": 12.6, "gauche_bonds_within_the_cell's_tails": 0, "each_molecule's_bonds_to_the_face_Å": ["O–Cu 1.86"], "packings_relaxed_with_the_potential": 232, "DFT's_other_packings_above_it_eV_per_molecule": [0.01, 0.02], "doubts": ["Some of these results are doubtful; see the notes after them."], "notes_on_the_results": {"doubts": ["Protons moved as it relaxed. In each cell the molecules have given none to the face, where by the equation they give 1. The values are of the relaxed structure.", "One of the face's Cu has moved by 1.3 Å under the layer, and the values include that change of the face."]}}, {"molecules_per_nm²": 2.15, "area_per_molecule_Å²": 46.5, "molecules_in_the_cell": 2, "k_points": "1×3", "energy_of_the_equation_per_molecule_eV": {"rev-vdW-DF2": -2.22, "r²SCAN+rVV10": -2.32, "optB88-vdW": -2.66, "BEEF-vdW": -1.98}, "energy_per_area_in_rev-vdW-DF2_eV_per_nm²": -4.8, "change_of_work_function_eV": {"rev-vdW-DF2": -0.53, "r²SCAN+rVV10": -0.57, "optB88-vdW": -0.53, "BEEF-vdW": -0.47}, "tilt_of_each_tail_degrees": [66, 69], "thickness_Å": 9.7, "gauche_bonds_within_the_cell's_tails": 0, "each_molecule's_bonds_to_the_face_Å": ["O–Cu 1.86", "O–Cu 1.87"], "packings_relaxed_with_the_potential": 467, "DFT's_other_packings_above_it_eV_per_molecule": [0.06, 0.27], "doubts": ["Some of these results are doubtful; see the notes after them."], "notes_on_the_results": {"doubts": ["Protons moved as it relaxed. In each cell the molecules have given none to the face, where by the equation they give 2. The values are of the relaxed structure.", "One of the face's Cu has moved by 1.1 Å under the layer, and the values include that change of the face."]}}], "between_the_densities": {"molecules_per_nm²_with_the_lowest_energy_per_molecule": {"rev-vdW-DF2": 3.23, "r²SCAN+rVV10": 3.23, "optB88-vdW": 3.23, "BEEF-vdW": 3.23}, "one_density_is_within_0.05_eV_of_the_lowest_in_every_method": true, "energy_of_each_added_molecule_eV": {"from 2.15 to 3.23 per nm²": {"rev-vdW-DF2": -2.9, "r²SCAN+rVV10": -3.0, "optB88-vdW": -3.4, "BEEF-vdW": -2.4}}, "note": "An added molecule's energy is a small difference between two layers, which magnifies their errors several times."}, "structure_of_one_layer": {"molecules_per_nm²": 3.23, "cell_Å": [[2.991, -5.181, 0.0], [2.991, 5.181, 0.0], [0.0, 0.0, 48.0]], "atoms_Å": ["O 3.50 1.74 1.00 held", "Cu 0.98 -0.50 2.22 held", "Cu 2.12 2.66 1.72 held", "Cu 1.95 -2.58 1.63 held", "Cu 3.38 0.08 1.69 held", "O 3.50 -1.71 2.11 held", "O 2.84 -4.79 3.47 held", "Cu 3.04 -1.50 3.91 held", "Cu 4.33 1.22 4.16 held", "Cu 1.33 1.23 4.21 held", "Cu 2.77 3.87 4.25 held", "O 2.84 2.11 4.84 held", "O 2.76 -1.35 5.78", "Cu 2.77 2.09 6.67", "Cu 1.28 -0.49 6.52", "Cu 4.25 -0.49 6.54", "Cu 2.77 -3.06 6.55", "O 5.75 0.38 7.24", "O 2.72 2.09 8.52", "Cu 2.97 5.42 9.08", "Cu 4.17 -2.22 9.07", "Cu 4.32 2.96 8.87", "Cu 2.75 0.29 8.96", "O 2.71 -1.36 9.79", "O -0.10 0.13 10.94", "C 0.37 -0.54 11.90", "O 1.51 -1.16 11.92", "C -0.48 -0.68 13.14", "C -1.56 0.38 13.32", "C -2.44 0.06 14.53", "C -3.50 1.12 14.82", "C -4.35 0.79 16.04", "C -5.41 1.84 16.36", "C -6.26 1.49 17.59", "C -7.32 2.54 17.92", "C -8.14 2.16 19.16", "C -9.15 3.23 19.57", "C -9.92 2.82 20.83", "C -10.88 3.87 21.31", "F -11.81 4.21 20.36", "F -10.25 5.04 21.66", "F -11.59 3.46 22.41", "H -0.95 -1.68 13.05", "H 0.18 -0.75 14.02", "H -2.18 0.43 12.40", "H -1.10 1.38 13.43", "H -2.94 -0.91 14.36", "H -1.81 -0.07 15.42", "H -3.01 2.10 14.96", "H -4.16 1.24 13.93", "H -3.68 0.67 16.92", "H -4.84 -0.19 15.91", "H -6.07 1.98 15.49", "H -4.92 2.82 16.53", "H -5.59 1.36 18.46", "H -6.74 0.51 17.43", "H -8.00 2.66 17.05", "H -6.84 3.52 18.08", "H -7.45 1.98 20.01", "H -8.66 1.21 18.98", "H -9.87 3.41 18.74", "H -8.63 4.19 19.75", "H -9.22 2.62 21.66", "H -10.50 1.90 20.66", "H 2.10 -1.22 10.95"]}, "run_times": ["rev-vdW-DF2 relaxation of a molecule in VASP, with the learned potential PET-MAD-S choosing the steps, 2 runs (41 atoms): 472 to 849 s each on 32 vCPUs (AMD EPYC).", "single points of a molecule in VASP, in rev-vdW-DF2, optB88-vdW, BEEF-vdW (41 atoms): 527 s on 32 vCPUs (AMD EPYC).", "single points of a molecule in VASP, in r²SCAN+rVV10 (41 atoms): 388 s on 32 vCPUs (Intel Xeon).", "search over packings with the learned potential PET-MAD-S and D3, 7 runs (35 to 65 atoms): 181 to 537 s each on 16 vCPUs (AMD EPYC, Intel Xeon).", "rev-vdW-DF2 relaxation in VASP, with the learned potential PET-MAD-S choosing the steps, 8 runs (65 to 154 atoms): 793 to 9,849 s each on 32 vCPUs (AMD EPYC).", "rev-vdW-DF2 relaxation in VASP, with the learned potential PET-MAD-S choosing the steps, 2 runs (24 atoms): 1,365 to 4,027 s each on 16 vCPUs (AMD EPYC).", "single points in VASP, in rev-vdW-DF2, optB88-vdW, BEEF-vdW, 3 runs (65 to 154 atoms): 707 to 3,912 s each on 32 vCPUs (AMD EPYC).", "single points in VASP, in r²SCAN+rVV10, 4 runs (24 to 154 atoms): 212 to 2,770 s each on 32 vCPUs (AMD EPYC).", "single points in VASP, in rev-vdW-DF2, with spin, 2 runs (65 to 154 atoms): 762 to 2,203 s each on 32 vCPUs (AMD EPYC).", "single points in VASP, in rev-vdW-DF2, optB88-vdW, BEEF-vdW (24 atoms): 1,366 s on 16 vCPUs (AMD EPYC).", "search over packings with the learned potential PET-MAD-S and D3, 7 runs (94 to 154 atoms): 814 to 3,242 s each on 32 vCPUs (AMD EPYC, Intel Xeon)."]}